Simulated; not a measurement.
{"reaction": "SiF4 + Si(CH3)3(N(CH3)2) → SiF3N(CH3)2 + SiF(CH3)3", "what": "Exchange of ligands in the gas: F on Si changes places with N(CH3)2 on the Si of Si(CH3)3(N(CH3)2).", "about": "One reaction of two uncharged molecules in the gas. The first is a precursor for atomic layer or chemical vapour deposition, a fragment of one or the product of its earlier exchanges, and the other a co-reactant, etchant, by-product or radical that it may meet. Such reactions run where doses overlap, and are only analogues of those on a surface. The reaction was listed by rule, so the same pair may react faster in another way, and its molecules may never have been made. Each is taken as a monomer, though some, such as BH3 and many of Al's, dimerise. Formulas show which atoms are joined, and no multiple bonds.", "method": {"program": "PySCF 2.15.1, in Gaussian basis sets with density fitting. Elements beyond Kr have scalar-relativistic core potentials, and lighter ones no relativity.", "search": "The learned potential OrbMol-v2 searched each molecule's shapes, conformers and spins. It sought the path from random guesses with the bonds half made, and by drawing the free molecules together, and followed each saddle down on both sides. Isomers of one complex are taken to interconvert freely.", "structures": "The lowest few forms of each molecule and the lowest path's saddles were relaxed in ωB97X-D3(BJ), in def2-TZVP with def2-SVP on C and H. So were that path's intermediates, and the reactants' complex and the deepest one where the potential binds them by over 34 kJ/mol, in one whole spin. That functional also gave the harmonic vibrations (by finite differences), the dipoles, the Mayer bond orders and the Hirshfeld charges, whose free atoms are spherical, spin-restricted Hartree–Fock ones.", "energies": "Single points on those structures in def2-TZVPD, with no counterpoise correction. ωB97M-V is the main method, and each molecule has the spin that is lowest in it. Open shells are unrestricted, and so is a singlet saddle, pair's complex or molecule with a partly filled d shell, where ωB97X-D3(BJ) finds that lower. Those states were tested for stability only in that functional, from which the others start. The d⁰ molecules of Cr, Ru and Os were tested too, unless a doubt says otherwise, but are taken as open shells only where all four functionals prefer that by 8 kJ/mol or more, since exact exchange favours it. Other singlet molecules are restricted and untested. r²SCAN has no exact exchange, and usually puts barriers too low. Spin–orbit coupling is left out, but for the levels of free O, OH and halogen atoms, which are from separate first-order PBE0 runs in our DFT code.", "CCSD(T)": "On restricted Hartree–Fock orbitals with a frozen core, in def2-TZVPP, plus MP2's change on going to def2-QZVPP. It isn't extrapolated to a complete basis. Transition metals' outer s and p shells, and the d shells of Ga to Br and In to I, are correlated in these valence bases with no counterpoise correction, which overbinds their saddles and complexes (by up to 26 kJ/mol, or 39%, in a few tests in MP2).", "thermal_terms": "Ideal gases at 1 bar, of rigid rotors with unscaled harmonic vibrations, each in one conformer. The entropy of modes under about 100 cm⁻¹ is damped by Grimme's formula. All the methods share these terms.", "rates": "Transition-state theory from the free reactants over each saddle, with Eckart's tunnelling. That is in series with their meeting, as hard spheres 5 Å across, and with the products' parting, by detailed balance with such a meeting (or for a single product, with its falling apart at kT/h). They're forward rates, in the limit of high pressure, with any complex in a steady state. An error of 10 kJ/mol changes one eightfold at 300 °C. The shared entropies' error can be tenfold too, and isn't in the spread."}, "known_errors": ["Against measurements on small molecules, ωB97M-V missed three of our five marks. Its reaction enthalpies are off by 7 kJ/mol on average (8%) in 27 cases with no transition metal, which passed, and by 20 (24%) in 14 with one, which missed. Its 16 rates of abstraction are off threefold on average, which passed. Its 12 other rates are off twentyfold, and their changes between like cases by 106%, which missed. The worst are its only two of transition metals: Ti(NMe2)4 with NH3 is ten million times too slow, for no known reason, and Fe(CO)4 with H2, which changes spin, 20,000 times too fast. Its 20 activation energies are off by 7 kJ/mol (42%), which missed. In that order CCSD(T), which lacks that Ti case, is off by 6%, 16%, elevenfold, eightfold and 21%. Four more cases have no calculated rate. Nearly all the rates are of silanes and germanes, and none is of Mo, W, Ru, Rh or Ir, nor of an exchange between centres, a silylation, an addition to an oxo or a transfer of O.", "In 47 random cases with a rate, most of them small, a separate search from other random starts gave one over ten times higher in 1 (2%), by 300,000 times, and over ten times lower in 2.", "DFT refines only the potential's lowest saddle for a stage, unless that fails. "], "molecules": {"SiF4": {"spin": "singlet", "reacting_bonds": ["Si–F 1.57 Å, order 1.20"], "charges_e": ["Si +0.69"], "dipole_D": 0.0, "symmetry_number": 12}, "Si(CH3)3(N(CH3)2)": {"spin": "singlet", "reacting_bonds": ["Si–N 1.74 Å, order 1.07"], "charges_e": ["Si +0.41"], "dipole_D": 0.31, "symmetry_number": 1}, "SiF3N(CH3)2": {"spin": "singlet", "reacting_bonds": ["Si–N 1.67 Å, order 1.26"], "charges_e": ["Si +0.60"], "dipole_D": 2.97, "symmetry_number": 2}, "SiF(CH3)3": {"spin": "singlet", "reacting_bonds": ["Si–F 1.62 Å, order 1.07"], "charges_e": ["Si +0.45"], "dipole_D": 1.9, "symmetry_number": 3}}, "reaction_enthalpy_at_298_K_kJ_mol": {"ωB97M-V": -33.7, "PW6B95-D3(BJ)": -35.5, "PBE0-D3(BJ)": -32.7, "r²SCAN-D4": -33.1, "CCSD(T)": -26.5, "range": "9.0 kJ/mol, 28% of their mean size", "signs": "agree"}, "of_which_zero_point_kJ_mol": 0.3, "reaction_entropy_at_298_K_J_mol_K": 12.3, "ωB97M-V_reaction_free_energy_at_1_bar_kJ_mol": {"100 °C": -38.3, "200 °C": -39.5, "300 °C": -40.7, "400 °C": -42.0}, "paths": [{"whole_spin": "singlet", "tries": 128, "path": "The lowest found. A lower one may exist.", "stages": [{"saddle_between": "the reactants' complex and the products' complex, by descents on the potential, whose saddle is like this one", "imaginary_mode_cm-1": "136i", "enthalpy_over_the_free_reactants_at_298_K_kJ_mol": {"ωB97M-V": 52.0, "PW6B95-D3(BJ)": 52.7, "PBE0-D3(BJ)": 60.9, "r²SCAN-D4": 55.1, "range": "8.9 kJ/mol, 16% of their mean size", "signs": "agree"}, "of_which_zero_point_kJ_mol": 10.7, "entropy_at_298_K_J_mol_K": -204.2, "parting": ["Si–F 1.90 Å, order 0.54", "Si–N 2.14 Å, order 0.51"], "forming": ["Si–N 1.80 Å, order 0.89", "Si–F 1.84 Å, order 0.60"], "charge_on_the_first_reactants_atoms_e": -0.21, "structure_Å": "F 0.00 0.00 0.00; Si 0.68 -0.46 -1.36; F -0.10 -0.20 -2.72; F 1.26 1.34 -1.55; F 0.35 -2.04 -1.25; C 3.00 -1.61 -0.45; H 2.54 -1.49 0.54; H 4.09 -1.49 -0.35; H 2.78 -2.63 -0.81; N 2.47 -0.60 -1.39; C 2.86 -0.95 -2.77; H 2.56 -0.15 -3.46; H 3.95 -1.08 -2.83; H 2.38 -1.89 -3.09; Si 2.99 1.42 -0.95; C 4.74 1.09 -1.59; H 4.83 1.25 -2.67; H 5.38 1.85 -1.11; H 5.17 0.11 -1.35; C 2.90 1.26 0.90; H 3.55 0.47 1.30; H 1.87 1.08 1.25; H 3.23 2.22 1.34; C 2.89 3.26 -1.38; H 2.84 3.42 -2.47; H 3.79 3.79 -1.00; H 2.00 3.73 -0.93"}], "lowest_complexes_found": [{"what": "the reactants' complex", "enthalpy_over_the_free_reactants_at_298_K_kJ_mol": {"ωB97M-V": -35.2, "PW6B95-D3(BJ)": -34.8, "PBE0-D3(BJ)": -27.0, "r²SCAN-D4": -33.0, "range": "8.2 kJ/mol, 25% of their mean size", "signs": "agree"}, "entropy_at_298_K_J_mol_K": -194.8, "parting": ["Si–F 1.61 Å, order 1.03", "Si–N 1.84 Å, order 0.81"], "forming": ["Si–N 2.08 Å, order 0.62", "Si–F 2.95 Å, order 0.03"], "charge_on_the_first_reactants_atoms_e": -0.28}]}], "rates": {"°C": [100, 200, 300, 400], "log10_rate_constant_cm3_per_molecule_and_s": {"ωB97M-V": [-24.4, -22.6, -21.4, -20.6], "PW6B95-D3(BJ)": [-24.4, -22.7, -21.5, -20.6], "PBE0-D3(BJ)": [-25.6, -23.6, -22.2, -21.3], "r²SCAN-D4": [-24.8, -23.0, -21.7, -20.8], "range": [1.2, 1.0, 0.8, 0.7]}, "ωB97M-V_log10_chance_per_collision": [-14.8, -13.1, -12.0, -11.2], "ωB97M-V_limited_at_300_°C_by": "a saddle", "ωB97M-V_tunnelling_factor_at_the_highest_saddle": [1.0, 1.0, 1.0, 1.0]}, "run_times": ["search over shapes, conformers and spins, with the learned potential OrbMol-v2, 4 runs (5 to 22 atoms): 18 to 74 s each on 4 vCPUs (AMD EPYC).", "ωB97X-D3(BJ) relaxations and vibrations, and single points in four functionals, in PySCF, 4 runs (5 to 22 atoms): 58 to 660 s each on 8 vCPUs (AMD EPYC, Intel Xeon).", "search for a reaction's path, with the learned potential OrbMol-v2, 2 runs (27 atoms): 554 to 663 s each on 16 vCPUs (Intel Xeon).", "ωB97X-D3(BJ) saddle search and vibrations, and single points in four functionals, in PySCF (27 atoms): 4,266 s on 16 vCPUs (AMD EPYC).", "ωB97X-D3(BJ) relaxation of a complex, its vibrations, and single points in four functionals, in PySCF (27 atoms): 2,415 s on 16 vCPUs (AMD EPYC).", "CCSD(T) in a triple-zeta basis, and MP2 in that and a quadruple-zeta one, in PySCF, 2 runs (5 to 14 atoms): 86 to 721 s each on 8 vCPUs (AMD EPYC).", "CCSD(T) in a triple-zeta basis, and MP2 in that and a quadruple-zeta one, in PySCF (22 atoms): 2,165 s on 32 vCPUs (AMD EPYC).", "CCSD(T) in a triple-zeta basis, and MP2 in that and a quadruple-zeta one, in PySCF (13 atoms): 1,583 s on 16 vCPUs (Intel Xeon)."]}